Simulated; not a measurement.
{"property": "nucleation of a metal on a surface: a small cluster, flat against heaped", "metal": "Ag", "atoms": 4, "substrate": "bare α-Al₂O₃(0001)", "series": ["Ag clusters on bare α-Al₂O₃(0001), by the number of atoms", "Clusters of 4 atoms on bare α-Al₂O₃(0001), by the metal", "Clusters of 4 Ag atoms, by the substrate"], "slab": "The slab was cut from the bulk crystal, with 4 Al–O₃–Al layers, of which the lowest is held. Its back is bare and relaxed. Its cell has 140 atoms.", "method": "Plane-wave PAW DFT, with a dipole correction, a 2×2 k-mesh and 0.03 eV of Gaussian smearing, from which the energies are extrapolated to none. r²SCAN+rVV10 (cutoff 570 eV) chose the structures. PBEsol (510 eV) and rev-vdW-DF2 (510 eV) relaxed those again wherever they give a value, with no wider search. All are on r²SCAN+rVV10's lattice. HSE06+D3(BJ) (510 eV) gives single points on r²SCAN+rVV10's structures. In the DFT code each final energy had a search for lower electronic states with collinear spins, which doesn't try every magnetic order. There is no spin–orbit, zero-point or thermal term, and no vibrations were calculated. The free atom is in each method's lowest state, which needn't be the real atom's.", "search": "The learned potentials PET-MAD-S v1.6.0 and PET-OMat-S v1.0.0 (with D3) and a third one relaxed 450 random, grown and altered starts, and any that split or came within 4.3 Å of its periodic image was dropped. r²SCAN+rVV10 at 450 eV on a 1×1 k-mesh shifted off Γ began to relax 17 of their low structures, and went on with 6, of which 3 had the full settings. A potential also chose some of the relaxations' steps, but every structure here ends on DFT's own forces (at most 0.06 eV/Å, or 0.08 in the other relaxed methods).", "definitions": "A cluster is heaped if an atom sits on top of others, or stands over 1.2 Å above one and clearly further from the slab, so an upright one counts. Any other is called flat, and can be tilted, puckered or even three-dimensional. Either may be a saddle. One under which a bond of the slab has parted counts apart, as reacted. Reactions, alloying and defects weren't searched for. But for their difference, the energies are of the lower of flat and heaped, and a positive binding is a gain.", "known_errors": "This method missed our own marks against measurements. In r²SCAN+rVV10, dimers' binding on metals had a median error of 47% (0.09 eV; always guessing the measured median gives 34%), too strong in 6 of 14, with the right sign in 10 of 11 changes over 0.1 eV. Lone atoms' binding, nearly all on metals, had a median error of 26% (0.53 eV; always guessing the measured median gives 15%), too strong in 21 of 26, with the right sign in 48 of 62 changes over 0.1 eV. Whether the flat cluster of six is the lower gave the observed wetting in 50 of 59 pairs, and wrongly said 'wets' in 9 and 'does not wet' in 0, while guessing that metals alone are wetted gets 50. No nitride, silica or passivated face was among these. A search of twice the effort from another seed, on 25 random pairs of this sort, ended over 0.1 eV lower for 8 of 129 structures and as much higher for 1 (by at most 1.2 eV, or 11% of that one's binding against free atoms). It found 6 forms that the first hadn't, and missed 3. With a denser mesh (and a metal one layer thicker) or a wider sheet, the binding per atom of 12 clusters of four against free atoms moved by at most 0.09 eV (2%). Heaped less flat moved by at most 0.11 eV (10% of its mean size), but for one case whose new search missed the lowest heap, by 2.0 eV.", "note": "Its flat form's atoms differ in height by 1.1 Å, so that form isn't a level layer.", "energies_eV": {"heaped less flat, for the whole cluster (positive if flat is lower)": {"r²SCAN+rVV10": 0.5, "PBEsol": 0.51, "rev-vdW-DF2": 0.38, "HSE06+D3(BJ)": 0.48}, "binding per atom, against lone adatoms": {"r²SCAN+rVV10": 1.17, "PBEsol": 1.31, "rev-vdW-DF2": 1.16, "HSE06+D3(BJ)": 1.19}, "binding of the last atom, against a lone adatom": {"r²SCAN+rVV10": 1.94, "PBEsol": 2.14, "rev-vdW-DF2": 1.88}, "energy per atom over the bulk metal": {"r²SCAN+rVV10": 1.12, "PBEsol": 1.1, "rev-vdW-DF2": 0.95}, "binding per atom, against free atoms": {"r²SCAN+rVV10": 2.06, "PBEsol": 1.99, "rev-vdW-DF2": 1.81, "HSE06+D3(BJ)": 1.93}, "binding against two clusters, of 2 and 2 atoms": {"r²SCAN+rVV10": 0.94, "PBEsol": 0.91, "rev-vdW-DF2": 0.75, "HSE06+D3(BJ)": 0.73}}, "agreement_on_the_sign": {"heaped less flat, for the whole cluster (positive if flat is lower)": "all 4 methods agree", "binding per atom, against lone adatoms": "all 4 methods agree"}, "structures_in_r²SCAN+rVV10": {"surface_cell_ang": [[12.58, 0.0], [-6.29, 10.89]], "flat": {"shape": "three-dimensional", "raised_atoms": 0, "distances_between_neighbours_ang": [2.73, 2.74, 2.74, 2.74, 2.75], "each_atom's_nearest_in_the_slab_ang": ["Al 2.58", "O 2.46, O 2.53, O 2.55", "O 2.52, O 2.65, O 2.71", "Al 2.58"], "heights_over_the_clean_slab's_highest_atom_but_H_ang": [2.98, 1.84, 1.94, 2.97], "largest_move_of_a_slab_atom_but_H_ang": 0.46, "bader_charge_e": 0.01, "atoms'_Hirshfeld_moments_muB": [0.0, 0.0, 0.0, 0.0], "moment_of_the_cell_muB": 0.0, "highest_filled_and_lowest_empty_level_on_the_mesh_from_the_vacuum_eV": [-4.7, -2.61], "binding_within_the_cluster_lifted_off_and_frozen_eV": 4.61, "binding_of_that_frozen_cluster_to_the_slab_eV": 3.61, "distance_to_its_periodic_image_ang": 8.7, "atoms_from_its_middle_ang": ["Ag 1.58 1.40 0.54", "Ag -0.89 1.02 -0.59", "Ag 0.92 -1.04 -0.50", "Ag -1.60 -1.38 0.54"], "nearest_slab_atoms_ang": ["O -1.15 2.48 -2.55", "O 2.34 -1.45 -2.54", "O -2.06 0.06 -2.62", "O 0.52 0.53 -2.66", "Al 1.79 1.56 -2.02", "Al -1.82 -1.56 -2.02", "O -0.28 -2.10 -2.61", "Al 0.85 -1.01 -3.49", "Al -0.90 1.01 -3.77"]}, "heaped": {"shape": "planar", "raised_atoms": 1, "distances_between_neighbours_ang": [2.59, 2.64, 2.66, 2.76], "each_atom's_nearest_in_the_slab_ang": ["O 4.38", "O 2.30, O 2.58", "O 2.38", "Al 2.54"], "heights_over_the_clean_slab's_highest_atom_but_H_ang": [4.13, 1.88, 2.09, 3.02], "largest_move_of_a_slab_atom_but_H_ang": 0.65, "bader_charge_e": -0.01, "atoms'_Hirshfeld_moments_muB": [0.0, 0.0, 0.0, 0.0], "moment_of_the_cell_muB": 0.0, "highest_filled_and_lowest_empty_level_on_the_mesh_from_the_vacuum_eV": [-4.66, -2.23], "binding_within_the_cluster_lifted_off_and_frozen_eV": 4.69, "binding_of_that_frozen_cluster_to_the_slab_eV": 3.03, "distance_to_its_periodic_image_ang": 8.0, "atoms_from_its_middle_ang": ["Ag -0.61 -0.89 1.35", "Ag -0.54 -2.19 -0.90", "Ag 0.60 0.31 -0.69", "Ag 0.55 2.78 0.25"], "nearest_slab_atoms_ang": ["O 0.15 -2.96 -2.95", "O 1.15 -0.28 -2.93", "Al 0.54 2.75 -2.29", "O -1.48 -0.94 -2.95", "O -0.72 1.72 -2.95", "O -2.41 -3.37 -2.90", "Al -0.35 0.22 -3.79", "Al 1.48 -1.92 -3.43", "O 2.06 2.18 -2.95", "Al -1.27 -2.45 -4.10"]}}, "states_in_HSE06+D3(BJ)": {"flat": {"moment_of_the_cell_muB": 0.0, "highest_filled_and_lowest_empty_level_on_the_mesh_from_the_vacuum_eV": [-4.84, -2.26]}, "heaped": {"moment_of_the_cell_muB": 0.0, "highest_filled_and_lowest_empty_level_on_the_mesh_from_the_vacuum_eV": [-4.77, -1.94]}, "clean slab": {"band_edges_from_the_vacuum_on_a_3x3_mesh_through_Gamma_eV": [-7.36, -1.19]}, "D3's_part_of_heaped_less_flat_which_can_jump_with_coordination_eV": 0.21}, "lone_adatom": {"binding_against_the_free_atom_eV": {"r²SCAN+rVV10": 0.89, "PBEsol": 0.67, "rev-vdW-DF2": 0.65, "HSE06+D3(BJ)": 0.74}, "in_r²SCAN+rVV10": {"each_atom's_nearest_in_the_slab_ang": ["O 2.46, O 2.50, Al 2.63"], "heights_over_the_clean_slab's_highest_atom_but_H_ang": [1.96], "largest_move_of_a_slab_atom_but_H_ang": 0.31, "bader_charge_e": 0.03, "atoms'_Hirshfeld_moments_muB": [0.6], "moment_of_the_cell_muB": 1.0, "highest_filled_and_lowest_empty_level_on_the_mesh_from_the_vacuum_eV": [-4.59, -3.28]}}, "free_atom's_unpaired_electrons": {"r²SCAN+rVV10": 1.0, "PBEsol": 1.0, "rev-vdW-DF2": 1.0, "HSE06+D3(BJ)": 1.0}, "bulk_metal_cohesive_energy_eV": {"r²SCAN+rVV10": 3.17, "PBEsol": 3.09, "rev-vdW-DF2": 2.77}, "clean_slab_in_r²SCAN+rVV10": {"band_edges_from_the_vacuum_on_a_3x3_mesh_through_Gamma_eV": [-6.64, -1.28]}, "other_runs": "Those of the lone adatom, the clean slab and the other references are in this pair's record of two atoms, and each smaller cluster's in its own.", "run_times": ["relaxations with a learned potential, and not DFT, 5 runs (144 atoms): 2 to 20 s each on one shared H100.", "search for a cluster's structures on the learned potential PET-MAD-S v1.6.0 (144 atoms): 847 s on 8 vCPUs (AMD EPYC).", "search for a cluster's structures on the learned potential PET-OMat-S v1.0.0 (144 atoms): 745 s on 8 vCPUs (Intel Xeon).", "r²SCAN+rVV10 points of a first look at a cluster, in the DFT code, 7 runs (144 atoms): 80 to 91 s each on 8 vCPUs (AMD EPYC).", "r²SCAN+rVV10 points of a first look at a cluster (first steps chosen on PET-MAD-S v1.6.0, corrected to them), in the DFT code, 4 runs (144 atoms): 91 to 105 s each on 8 vCPUs (AMD EPYC).", "r²SCAN+rVV10 points of a first look at a cluster (first steps chosen on PET-OMat-S v1.0.0, corrected to them), in the DFT code, 6 runs (144 atoms): 90 to 106 s each on 8 vCPUs (AMD EPYC).", "r²SCAN+rVV10 points that relax a cluster (first steps chosen on PET-MAD-S v1.6.0, corrected to them), in the DFT code, 3 runs (144 atoms): 32 to 86 s each on 8 vCPUs (AMD EPYC).", "r²SCAN+rVV10 points that relax a cluster (first steps chosen on PET-OMat-S v1.0.0, corrected to them), in the DFT code (144 atoms): 47 s on 8 vCPUs (AMD EPYC).", "r²SCAN+rVV10 points that relax a cluster, in the DFT code (144 atoms): 31 s on 8 vCPUs (AMD EPYC).", "r²SCAN+rVV10 points that relax a cluster, with the search for lower states (first steps chosen on PET-MAD-S v1.6.0, corrected to them), in the DFT code, 2 runs (144 atoms): 220 to 325 s each on 16 vCPUs (AMD EPYC).", "r²SCAN+rVV10 points that relax a cluster, with the search for lower states (first steps chosen on PET-OMat-S v1.0.0, corrected to them), in the DFT code (144 atoms): 228 s on 16 vCPUs (AMD EPYC).", "PBEsol points that relax a cluster, with the search for lower states (first steps chosen on PET-MAD-S v1.6.0, corrected to them), in the DFT code, 2 runs (144 atoms): 95 to 113 s each on 16 vCPUs (AMD EPYC).", "rev-vdW-DF2 points that relax a cluster, with the search for lower states (first steps chosen on PET-MAD-S v1.6.0, corrected to them), in the DFT code, 2 runs (144 atoms): 146 to 229 s each on 16 vCPUs (AMD EPYC, Intel Xeon).", "HSE06+D3(BJ) single point of a cluster on its slab, with the search for lower states, in the DFT code, 2 runs (144 atoms): 50 to 53 s each on one H200.", "r²SCAN+rVV10 single points of a cluster lifted off its slab, with the search for lower states, in the DFT code, 2 runs (4 atoms): 53 to 112 s each on 8 vCPUs (AMD EPYC)."]}